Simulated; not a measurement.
{"series": "Diffusion of Pd along the Σ9 (114)[1-10] symmetric tilt boundary of metals", "what_changes": "the host", "about": "These values are gathered from the members' own records, and the series may have further members that aren't given here. A pair of members is compared in the methods that have both. The methods disagree on it if two put it in opposite orders, each by more than any stated margin, and it's otherwise too close to tell if one is within that margin. Signs are counted likewise. A percentage is null where the mean size is within the margin. Agreement between methods doesn't show that they're right.", "quantities": [{"quantity": "activation energy in the easiest direction, in eV", "methods_and_checks": ["r²SCAN forms and saddles in the DFT code, from a learned potential's search, with the other methods as single points on those structures, scaled to their own lattices. They're at 0 K, with one defect in a small periodic cell. Each activation energy counts from the lowest state in its own cell, so a boundary that binds the mover can have a higher one than the crystal and still carry more. H, B, C, N and O were made to travel only as interstitials. This sort missed its lab check, of activation energies in metals. Differences between guests in one metal were off by 0.41 eV, or 148% of their measured size. Differences between metals' self-diffusion were off by 0.50 eV, or 54% of their measured size. Most guests' measurements are of the triple product, which includes segregation, and were compared with the route's top over the guest in the perfect crystal. The median of three of our higher-energy boundaries stood for a polycrystal. Each was taken in its easiest direction, though a real polycrystal needs the harder ones too."], "members": [{"member": "Cu (fcc)", "note": "For Pd as an interstitial, or on a site beside an interstitial Cu atom, at the boundary: the host can rebuild around it into a structure that is 0.13 eV lower in r²SCAN, at the relaxations' settings. That was set aside, so its forms here are only metastable, and a route through rebuilt ones might have a lower top.", "r²SCAN": 1.71, "PBEsol": 1.86, "RPBE": 1.49}, {"member": "Mo (bcc)", "r²SCAN": 2.06, "PBEsol": 2.06, "RPBE": 1.91}], "agreement": {"margin": 0.05, "all methods": {"on_each_member's_sign": {"agree": 2, "disagree": 0}, "on_each_pair's_order": {"agree": 1, "disagree": 0}}, "PBEsol against r²SCAN": {"on_each_member's_sign": {"agree": 2, "disagree": 0}, "on_each_pair's_order": {"agree": 1, "disagree": 0}, "mean_difference": 0.075, "mean_absolute_difference_as_percent_of_the_mean_size": 4.0, "mean_absolute_difference_in_changes_between_members_as_percent_of_their_mean_size": 42.9}, "RPBE against r²SCAN": {"on_each_member's_sign": {"agree": 2, "disagree": 0}, "on_each_pair's_order": {"agree": 1, "disagree": 0}, "mean_difference": -0.185, "mean_absolute_difference_as_percent_of_the_mean_size": 9.8, "mean_absolute_difference_in_changes_between_members_as_percent_of_their_mean_size": 20.0}}}, {"quantity": "segregation energy of the lowest state, in eV (negative where it's bound)", "methods_and_checks": ["r²SCAN forms and saddles in the DFT code, from a learned potential's search, with the other methods as single points on those structures, scaled to their own lattices. They're at 0 K, with one defect in a small periodic cell. Each activation energy counts from the lowest state in its own cell, so a boundary that binds the mover can have a higher one than the crystal and still carry more. H, B, C, N and O were made to travel only as interstitials. This sort missed its lab check, of activation energies in metals. Differences between guests in one metal were off by 0.41 eV, or 148% of their measured size. Differences between metals' self-diffusion were off by 0.50 eV, or 54% of their measured size. Most guests' measurements are of the triple product, which includes segregation, and were compared with the route's top over the guest in the perfect crystal. The median of three of our higher-energy boundaries stood for a polycrystal. Each was taken in its easiest direction, though a real polycrystal needs the harder ones too."], "members": [{"member": "Cu (fcc)", "note": "For Pd as an interstitial, or on a site beside an interstitial Cu atom, at the boundary: the host can rebuild around it into a structure that is 0.13 eV lower in r²SCAN, at the relaxations' settings. That was set aside, so its forms here are only metastable, and a route through rebuilt ones might have a lower top.", "r²SCAN": -0.33, "PBEsol": -0.32, "RPBE": -0.25}, {"member": "Mo (bcc)", "r²SCAN": -1.1, "PBEsol": -1.05, "RPBE": -0.96}], "agreement": {"margin": 0.05, "all methods": {"on_each_member's_sign": {"agree": 2, "disagree": 0}, "on_each_pair's_order": {"agree": 1, "disagree": 0}}, "PBEsol against r²SCAN": {"on_each_member's_sign": {"agree": 2, "disagree": 0}, "on_each_pair's_order": {"agree": 1, "disagree": 0}, "mean_difference": 0.03, "mean_absolute_difference_as_percent_of_the_mean_size": 4.2, "mean_absolute_difference_in_changes_between_members_as_percent_of_their_mean_size": 5.2}, "RPBE against r²SCAN": {"on_each_member's_sign": {"agree": 2, "disagree": 0}, "on_each_pair's_order": {"agree": 1, "disagree": 0}, "mean_difference": 0.11, "mean_absolute_difference_as_percent_of_the_mean_size": 15.4, "mean_absolute_difference_in_changes_between_members_as_percent_of_their_mean_size": 7.8}}}, {"quantity": "activation energy in the easiest direction less the perfect crystal's, in eV", "methods_and_checks": ["r²SCAN forms and saddles in the DFT code, from a learned potential's search, with the other methods as single points on those structures, scaled to their own lattices. They're at 0 K, with one defect in a small periodic cell. Each activation energy counts from the lowest state in its own cell, so a boundary that binds the mover can have a higher one than the crystal and still carry more. H, B, C, N and O were made to travel only as interstitials. This sort missed its lab check, of activation energies in metals. Differences between guests in one metal were off by 0.41 eV, or 148% of their measured size. Differences between metals' self-diffusion were off by 0.50 eV, or 54% of their measured size. Most guests' measurements are of the triple product, which includes segregation, and were compared with the route's top over the guest in the perfect crystal. The median of three of our higher-energy boundaries stood for a polycrystal. Each was taken in its easiest direction, though a real polycrystal needs the harder ones too."], "members": [{"member": "Cu (fcc)", "note": "For Pd as an interstitial, or on a site beside an interstitial Cu atom, at the boundary: the host can rebuild around it into a structure that is 0.13 eV lower in r²SCAN, at the relaxations' settings. That was set aside, so its forms here are only metastable, and a route through rebuilt ones might have a lower top.", "r²SCAN": -0.36, "PBEsol": -0.34, "RPBE": -0.33}, {"member": "Mo (bcc)", "r²SCAN": -1.87, "PBEsol": -1.68, "RPBE": -1.56}], "agreement": {"margin": 0.05, "all methods": {"on_each_member's_sign": {"agree": 2, "disagree": 0}, "on_each_pair's_order": {"agree": 1, "disagree": 0}}, "PBEsol against r²SCAN": {"on_each_member's_sign": {"agree": 2, "disagree": 0}, "on_each_pair's_order": {"agree": 1, "disagree": 0}, "mean_difference": 0.105, "mean_absolute_difference_as_percent_of_the_mean_size": 9.4, "mean_absolute_difference_in_changes_between_members_as_percent_of_their_mean_size": 11.3}, "RPBE against r²SCAN": {"on_each_member's_sign": {"agree": 2, "disagree": 0}, "on_each_pair's_order": {"agree": 1, "disagree": 0}, "mean_difference": 0.17, "mean_absolute_difference_as_percent_of_the_mean_size": 15.2, "mean_absolute_difference_in_changes_between_members_as_percent_of_their_mean_size": 18.5}}}, {"quantity": "activation energy of that mover's dilute flux in the easiest direction less the perfect crystal's, in eV (with the segregation energy counted)", "methods_and_checks": ["r²SCAN forms and saddles in the DFT code, from a learned potential's search, with the other methods as single points on those structures, scaled to their own lattices. They're at 0 K, with one defect in a small periodic cell. Each activation energy counts from the lowest state in its own cell, so a boundary that binds the mover can have a higher one than the crystal and still carry more. H, B, C, N and O were made to travel only as interstitials. This sort missed its lab check, of activation energies in metals. Differences between guests in one metal were off by 0.41 eV, or 148% of their measured size. Differences between metals' self-diffusion were off by 0.50 eV, or 54% of their measured size. Most guests' measurements are of the triple product, which includes segregation, and were compared with the route's top over the guest in the perfect crystal. The median of three of our higher-energy boundaries stood for a polycrystal. Each was taken in its easiest direction, though a real polycrystal needs the harder ones too."], "members": [{"member": "Cu (fcc)", "note": "For Pd as an interstitial, or on a site beside an interstitial Cu atom, at the boundary: the host can rebuild around it into a structure that is 0.13 eV lower in r²SCAN, at the relaxations' settings. That was set aside, so its forms here are only metastable, and a route through rebuilt ones might have a lower top.", "r²SCAN": -0.69, "PBEsol": -0.66, "RPBE": -0.58}, {"member": "Mo (bcc)", "r²SCAN": -2.98, "PBEsol": -2.73, "RPBE": -2.51}], "agreement": {"margin": 0.05, "all methods": {"on_each_member's_sign": {"agree": 2, "disagree": 0}, "on_each_pair's_order": {"agree": 1, "disagree": 0}}, "PBEsol against r²SCAN": {"on_each_member's_sign": {"agree": 2, "disagree": 0}, "on_each_pair's_order": {"agree": 1, "disagree": 0}, "mean_difference": 0.14, "mean_absolute_difference_as_percent_of_the_mean_size": 7.6, "mean_absolute_difference_in_changes_between_members_as_percent_of_their_mean_size": 9.6}, "RPBE against r²SCAN": {"on_each_member's_sign": {"agree": 2, "disagree": 0}, "on_each_pair's_order": {"agree": 1, "disagree": 0}, "mean_difference": 0.29, "mean_absolute_difference_as_percent_of_the_mean_size": 15.8, "mean_absolute_difference_in_changes_between_members_as_percent_of_their_mean_size": 15.7}}}]}